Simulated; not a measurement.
{"formula": "Y4Rh2InGe4", "space_group": "C2/m", "property": "plasma frequency and Fermi velocity", "method": {"name": "r²SCAN", "program": "The DFT code and BoltzTraP2 26.3.1", "known_error": "In our tests on 28 metals, its plasma frequencies missed the measured ones by 13% in the median and were mostly too high, most of all in the magnets Fe and FeSn, at 1.7 and 2.6 times the measured."}, "notes": ["BoltzTraP2 interpolated the bands from 787 irreducible k-points. The sums over the Fermi surface are at 300 K, without spin–orbit coupling. The plasma frequency is Drude's, unscreened. All electrons are taken to have one mean free path λ, which isn't calculated. Correlations that make electrons heavier are left out."], "values": {"plasma_frequency_eV": 2.39, "rms_fermi_velocity_1e5_m_per_s": 2.94, "resistivity_times_mean_free_path_1e-16_ohm_m2": 27.6, "lowest_plasma_frequency_eV": 1.98, "highest_plasma_frequency_eV": 2.7, "resistivity_times_mean_free_path_along_best_axis_1e-16_ohm_m2": 22.6, "resistivity_times_mean_free_path_along_worst_axis_1e-16_ohm_m2": 36.0}, "structure": {"cell": {"a": 15.745, "b": 4.263, "c": 7.027, "beta": 106.99}, "sites": [["Y", "4i", 0.3459, 0, 0.0697], ["Y", "4i", 0.4124, 0, 0.6161], ["Rh", "4i", 0.2194, 0, 0.6259], ["In", "2a", 0, 0, 0], ["Ge", "4i", 0.0646, 0, 0.658], ["Ge", "4i", 0.2009, 0, 0.2555]], "relaxed_in": "r²SCAN", "starting_structure": "a guess, made by putting other elements into another crystal's structure, and relaxing or resizing it with learned potentials"}, "ground_state": {"method": "r²SCAN", "program": "dft", "energy_above_hull_meV_per_atom": 0, "magnetic_order": "none"}, "notes_on_the_results": {"notes": ["The plasma frequency is 2.70 eV at 23° from the normal to the ab plane, 2.43 along b and 1.98 at 2° from [10−1], with a root mean square of 2.39. On their own k-mesh, these sums have 0.52 states per eV and atom at the Fermi level.", "The resistivity times λ is 22.6 × 10⁻¹⁶ Ω m² at 15° from the normal to the ab plane, 27.1 along b and 36.0 at 15° from a, with a harmonic mean of 27.6."]}, "run_times": {"this_property": ["r²SCAN single point with band energies, 5 runs (11 atoms, 200 k-points): from 13 s (bands at 112 k-points) to 27 s (bands at 320 k-points) on 16 vCPUs (AMD EPYC), summing to 1.7 min.", "BoltzTraP2, band interpolation and Boltzmann transport, 3 runs (11 atoms): from 3 s (5 bands, 112 irreducible k-points) to 6 s (6 bands, 787 irreducible k-points) on 4 vCPUs (AMD EPYC), summing to 13 s.", "Together these used 28 vCPU-minutes."]}}